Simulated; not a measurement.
{"formula": "La3Sn4Bi", "space_group": "I4/mcm", "property": "plasma frequency and Fermi velocity", "method": {"name": "r²SCAN", "program": "The DFT code and BoltzTraP2 26.3.1", "known_error": "In our tests on 28 metals, its plasma frequencies missed the measured ones by 13% in the median and were mostly too high, most of all in the magnets Fe and FeSn, at 1.7 and 2.6 times the measured."}, "notes": ["BoltzTraP2 interpolated the bands from 288 irreducible k-points. The sums over the Fermi surface are at 300 K, without spin–orbit coupling. The plasma frequency is Drude's, unscreened. All electrons are taken to have one mean free path λ, which isn't calculated. Correlations that make electrons heavier are left out."], "structure": {"cell": {"a": 8.779, "c": 12.663}, "sites": [["La", "4a", 0, 0, 0.25], ["La", "8h", 0.1614, 0.6614, 0], ["Sn", "16l", 0.1381, 0.6381, 0.3191], ["Bi", "4c", 0, 0, 0]], "relaxed_in": "r²SCAN", "starting_structure": "a guess, made by putting other elements into another crystal's structure, and relaxing or resizing it with learned potentials"}, "values": {"plasma_frequency_eV": 2.29, "rms_fermi_velocity_1e5_m_per_s": 3.2, "resistivity_times_mean_free_path_1e-16_ohm_m2": 34.6, "lowest_plasma_frequency_eV": 2.05, "highest_plasma_frequency_eV": 2.39, "resistivity_times_mean_free_path_along_best_axis_1e-16_ohm_m2": 31.4, "resistivity_times_mean_free_path_along_worst_axis_1e-16_ohm_m2": 43.1}, "ground_state": {"method": "r²SCAN", "program": "dft", "energy_above_hull_meV_per_atom": 27, "magnetic_order": "none"}, "notes_on_the_results": {"notes": ["The plasma frequency is 2.39 eV in the ab plane and 2.05 along c, with a root mean square of 2.29. On their own k-mesh, these sums have 0.60 states per eV and atom at the Fermi level.", "The resistivity times λ is 31.4 × 10⁻¹⁶ Ω m² in the ab plane and 43.1 along c, with a harmonic mean of 34.6."]}, "run_times": {"this_property": ["r²SCAN single point with band energies, 7 runs (16 atoms, 5×5×5 k-mesh): from 11 s (bands at 22 k-points) to 69 s (bands at 320 k-points) on 16 vCPUs (AMD EPYC), summing to 5.0 min.", "BoltzTraP2, band interpolation and Boltzmann transport, 4 runs (16 atoms, 7 bands): from 3 s (22 irreducible k-points) to 4 s (288 irreducible k-points) on 4 vCPUs (AMD EPYC), summing to 14 s.", "Together these used 80 vCPU-minutes."]}}